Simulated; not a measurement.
{"reaction": "HCl + Si(CH3)(OSiH3)3 → CH4 + SiCl(OSiH3)3", "site": "Si(CH3)(OSiH3)3 stands for a methyl. The surface is a low-k SiOCH.", "what": "Exchange. It breaks H–Cl and Si–C, and makes H–C and Si–Cl.", "about": "In area-selective deposition, unwanted growth often starts at a few sites or flaws of the surface that should stay bare. This is one first reaction at such a site, of a precursor, a fragment of one, an inhibitor, a co-reactant or a by-product. The second reactant is a small molecule that stands for one site of a surface, and its other groups only cap the bonds that would go on into the solid. It's free in the gas, so it lacks the solid's stiffness, crowding and neighbouring sites, and a cap that bends round and binds can set a value or a trend. Each molecule is taken as a monomer, though some dimerise, as many of Al's do. The entropies and rates are those of two free molecules, so they don't give a chance of sticking to a surface. The reaction was listed by rule, so the same pair may react faster in another way, and its molecules may never have been made. A complex may be held by a cap, and needn't be the lowest. Formulas show which atoms were joined at the start, and no multiple bonds.", "method": {"program": "PySCF 2.15.1, in Gaussian basis sets with density fitting. Elements beyond Kr have scalar-relativistic core potentials, and lighter ones no relativity.", "search": "The learned potential OrbMol-v2 searched each molecule's shapes, conformers and spins. It sought the path from random guesses with the bonds half made, and by drawing the free molecules together, and followed each saddle down on both sides. Isomers of one complex are taken to interconvert freely.", "structures": "The lowest few forms of each molecule and the lowest path's saddles were relaxed in ωB97X-D3(BJ), in def2-TZVP with def2-SVP on C and H. So were that path's intermediates, and the reactants' complex and the deepest one where the potential binds them by over 34 kJ/mol, in one whole spin. That functional also gave the harmonic vibrations (by finite differences), the dipoles, the Mayer bond orders and the Hirshfeld charges, whose free atoms are spherical, spin-restricted Hartree–Fock ones.", "energies": "Single points on those structures in def2-TZVPD, with no counterpoise correction. ωB97M-V is the main method, and each molecule has the spin that is lowest in it. Open shells are unrestricted, and so is a singlet saddle, pair's complex or molecule with a partly filled d shell, where ωB97X-D3(BJ) finds that lower. Those states were tested for stability only in that functional, from which the others start. The d⁰ molecules of Cr, Ru and Os were tested too, unless a doubt says otherwise, but are taken as open shells only where all four functionals prefer that by 8 kJ/mol or more, since exact exchange favours it. Other singlet molecules are restricted and untested. r²SCAN has no exact exchange, and usually puts barriers too low. Spin–orbit coupling is left out, but for the levels of free O, OH and halogen atoms, which are from separate first-order PBE0 runs in our DFT code.", "CCSD(T)": "On restricted Hartree–Fock orbitals with a frozen core, in def2-TZVPP, plus MP2's change on going to def2-QZVPP. It isn't extrapolated to a complete basis. Transition metals' outer s and p shells, and the d shells of Ga to Br and In to I, are correlated in these valence bases with no counterpoise correction, which overbinds their saddles and complexes (by up to 26 kJ/mol, or 39%, in a few tests in MP2).", "thermal_terms": "Ideal gases at 1 bar, of rigid rotors with unscaled harmonic vibrations, each in one conformer. The entropy of modes under about 100 cm⁻¹ is damped by Grimme's formula. All the methods share these terms.", "rates": "Transition-state theory from the free reactants over each saddle, with Eckart's tunnelling. That is in series with their meeting, as hard spheres 5 Å across, and with the products' parting, by detailed balance with such a meeting (or for a single product, with its falling apart at kT/h). They're forward rates, in the limit of high pressure, with any complex in a steady state. An error of 10 kJ/mol changes one eightfold at 300 °C. The shared entropies' error can be tenfold too, and isn't in the spread."}, "known_errors": ["Against measurements on small molecules, ωB97M-V missed three of our five marks. Its reaction enthalpies are off by 7 kJ/mol on average (8%) in 27 cases with no transition metal, which passed, and by 20 (24%) in 14 with one, which missed. Its 16 rates of abstraction are off threefold on average, which passed. Its 12 other rates are off twentyfold, and their changes between like cases by 106%, which missed. The worst are its only two of transition metals: Ti(NMe2)4 with NH3 is ten million times too slow, for no known reason, and Fe(CO)4 with H2, which changes spin, 20,000 times too fast. Its 20 activation energies are off by 7 kJ/mol (42%), which missed. In that order CCSD(T), which lacks that Ti case, is off by 6%, 16%, elevenfold, eightfold and 21%. Four more cases have no calculated rate. Nearly all the rates are of silanes and germanes, and none is of Mo, W, Ru, Rh or Ir, nor of an exchange between centres, a silylation, an addition to an oxo or a transfer of O.", "In 47 random cases with a rate, most of them small, a separate search from other random starts gave one over ten times higher in 1 (2%), by 300,000 times, and over ten times lower in 2.", "DFT refines only the potential's lowest saddle for a stage, unless that fails. ", "No site's model was checked against a measurement on a surface. So a small difference between two sites may be chance."], "molecules": {"HCl": {"spin": "singlet", "reacting_bonds": ["H–Cl 1.28 Å, order 0.99"], "dipole_D": 1.26, "symmetry_number": 1}, "Si(CH3)(OSiH3)3": {"spin": "singlet", "reacting_bonds": ["Si–C 1.84 Å, order 1.22"], "charges_e": ["Si +0.57"], "dipole_D": 0.15, "symmetry_number": 3}, "CH4": {"spin": "singlet", "reacting_bonds": ["H–C 1.10 Å, order 1.00"], "dipole_D": 0.0, "symmetry_number": 12}, "SiCl(OSiH3)3": {"spin": "singlet", "reacting_bonds": ["Si–Cl 2.06 Å, order 1.12"], "charges_e": ["Si +0.57"], "dipole_D": 0.12, "symmetry_number": 3}}, "reaction_enthalpy_at_298_K_kJ_mol": {"ωB97M-V": -91.1, "PW6B95-D3(BJ)": -92.7, "PBE0-D3(BJ)": -90.3, "r²SCAN-D4": -96.1, "CCSD(T)": -92.8, "range": "5.8 kJ/mol, 6% of their mean size", "signs": "agree"}, "of_which_zero_point_kJ_mol": 6.0, "reaction_entropy_at_298_K_J_mol_K": 9.1, "ωB97M-V_reaction_free_energy_at_1_bar_kJ_mol": {"100 °C": -93.8, "200 °C": -93.6, "300 °C": -93.0, "400 °C": -92.1}, "paths": [{"whole_spin": "singlet", "tries": 224, "path": "The lowest found. A lower one may exist.", "stages": [{"imaginary_mode_cm-1": "217i", "enthalpy_over_the_free_reactants_at_298_K_kJ_mol": {"ωB97M-V": 153.3, "PW6B95-D3(BJ)": 148.4, "PBE0-D3(BJ)": 144.8, "r²SCAN-D4": 140.7, "CCSD(T)": 165.3, "range": "24.6 kJ/mol, 16% of their mean size", "signs": "agree"}, "of_which_zero_point_kJ_mol": 10.8, "entropy_at_298_K_J_mol_K": -160.1, "parting": ["H–Cl 1.90 Å, order 0.25", "Si–C 2.18 Å, order 0.52"], "forming": ["H–C 1.19 Å, order 0.61", "Si–Cl 2.81 Å, order 0.31"], "other_bonds_between_the_two": ["H–Si 1.83 Å, order 0.19"], "charge_on_the_first_reactants_atoms_e": -0.23, "structure_Å": "Cl 0.00 0.00 0.00; H 1.43 -0.13 1.24; C 2.33 -0.37 1.98; H 2.32 -1.38 1.54; H 2.14 -0.47 3.05; H 3.30 0.10 1.76; Si 1.27 1.53 1.98; O -0.16 1.38 2.67; Si -1.75 1.04 2.32; H -1.98 -0.41 2.26; H -2.21 1.76 1.11; H -2.47 1.59 3.50; O 2.27 2.05 3.14; Si 3.58 3.07 3.10; H 4.59 2.53 2.15; H 3.16 4.43 2.68; H 4.15 3.10 4.47; O 1.61 2.42 0.71; Si 1.09 2.74 -0.85; H 1.68 4.07 -1.12; H 1.66 1.77 -1.81; H -0.38 2.86 -0.93"}]}], "rates": {"°C": [100, 200, 300, 400], "log10_rate_constant_cm3_per_molecule_and_s": {"ωB97M-V": [-36.2, -31.4, -28.3, -26.0], "PW6B95-D3(BJ)": [-35.5, -30.9, -27.8, -25.6], "PBE0-D3(BJ)": [-35.0, -30.5, -27.5, -25.4], "r²SCAN-D4": [-34.4, -30.0, -27.1, -25.1], "CCSD(T)": [-37.8, -32.7, -29.4, -27.0], "range": [3.4, 2.7, 2.3, 1.9]}, "ωB97M-V_log10_chance_per_collision": [-26.8, -22.1, -19.0, -16.8], "ωB97M-V_limited_at_300_°C_by": "a saddle", "ωB97M-V_tunnelling_factor_at_the_highest_saddle": [1.0, 1.0, 1.0, 1.0]}, "run_times": ["search over shapes, conformers and spins, with the learned potential OrbMol-v2, 4 runs (2 to 20 atoms): 9 to 109 s each on 4 vCPUs (AMD EPYC, Intel Xeon).", "ωB97X-D3(BJ) relaxations and vibrations, and single points in four functionals, in PySCF, 2 runs (2 to 5 atoms): 8 to 15 s each on 4 vCPUs (AMD EPYC).", "ωB97X-D3(BJ) relaxations and vibrations, and single points in four functionals, in PySCF, 2 runs (17 to 20 atoms): 697 to 846 s each on 16 vCPUs (AMD EPYC).", "search for a reaction's path, with the learned potential OrbMol-v2, 2 runs (22 atoms): 902 to 1,070 s each on 16 vCPUs (AMD EPYC).", "ωB97X-D3(BJ) saddle search and vibrations, and single points in four functionals, in PySCF (22 atoms): 1,272 s on 16 vCPUs (AMD EPYC).", "CCSD(T) in a triple-zeta basis, and MP2 in that and a quadruple-zeta one, in PySCF, 3 runs (17 to 22 atoms): 2,468 to 7,766 s each on 32 vCPUs (AMD EPYC, Intel Xeon).", "CCSD(T) in a triple-zeta basis, and MP2 in that and a quadruple-zeta one, in PySCF, 2 runs (2 to 5 atoms): 4 to 7 s each on 4 vCPUs (AMD EPYC)."]}